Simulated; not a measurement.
{"property": "nucleation of a metal on a surface: a small cluster, flat against heaped", "metal": "Co", "atoms": 2, "substrate": "monolayer MoSe₂", "series": ["Co clusters on monolayer MoSe₂, by the number of atoms", "Clusters of 2 atoms on monolayer MoSe₂, by the metal", "Clusters of 2 Co atoms, by the substrate"], "slab": "It's one free-standing layer. Its cell has 48 atoms.", "method": "Plane-wave PAW DFT, with a dipole correction, a 2×2 k-mesh and 0.03 eV of Gaussian smearing, from which the energies are extrapolated to none. r²SCAN+rVV10 (cutoff 510 eV) chose the structures. PBEsol (420 eV) and rev-vdW-DF2 (420 eV) relaxed those again wherever they give a value, with no wider search. Each of these has its own lattice constant. HSE06+D3(BJ) (420 eV) gives single points on r²SCAN+rVV10's structures. In the DFT code each final energy had a search for lower electronic states with collinear spins, which doesn't try every magnetic order. There is no spin–orbit, zero-point or thermal term, and no vibrations were calculated. The free atom is in each method's lowest state, which needn't be the real atom's.", "search": "The learned potentials PET-MAD-S v1.6.0 and PET-OMat-S v1.0.0 (with D3) and a third one relaxed 350 random, grown and altered starts, and any that split or came within 4.3 Å of its periodic image was dropped. r²SCAN+rVV10 at 450 eV on a 1×1 k-mesh shifted off Γ began to relax 16 of their low structures, and went on with 4, of which 3 had the full settings. A potential also chose some of the relaxations' steps, but every structure here ends on DFT's own forces (at most 0.06 eV/Å, or 0.08 in the other relaxed methods).", "definitions": "A cluster is heaped if an atom sits on top of others, or stands over 1.2 Å above one and clearly further from the slab, so an upright one counts. Any other is called flat, and can be tilted, puckered or even three-dimensional. Either may be a saddle. One under which a bond of the slab has parted counts apart, as reacted. Reactions, alloying and defects weren't searched for. But for their difference, the energies are of the lower of flat and heaped, and a positive binding is a gain.", "known_errors": "This method missed our own marks against measurements. In r²SCAN+rVV10, dimers' binding on metals had a median error of 47% (0.09 eV; always guessing the measured median gives 34%), too strong in 6 of 14, with the right sign in 10 of 11 changes over 0.1 eV. Lone atoms' binding, nearly all on metals, had a median error of 26% (0.53 eV; always guessing the measured median gives 15%), too strong in 21 of 26, with the right sign in 48 of 62 changes over 0.1 eV. Whether the flat cluster of six is the lower gave the observed wetting in 50 of 59 pairs, and wrongly said 'wets' in 9 and 'does not wet' in 0, while guessing that metals alone are wetted gets 50. No nitride, silica or passivated face was among these. A search of twice the effort from another seed, on 25 random pairs of this sort, ended over 0.1 eV lower for 8 of 129 structures and as much higher for 1 (by at most 1.2 eV, or 11% of that one's binding against free atoms). It found 6 forms that the first hadn't, and missed 3. With a denser mesh (and a metal one layer thicker) or a wider sheet, the binding per atom of 12 clusters of four against free atoms moved by at most 0.09 eV (2%). Heaped less flat moved by at most 0.11 eV (10% of its mean size), but for one case whose new search missed the lowest heap, by 2.0 eV.", "doubts": ["Some of these results are doubtful; see the notes after them."], "note": "Its flat form's atoms differ in height by 1.8 Å, so that form isn't a level layer.", "energies_eV": {"heaped less flat, for the whole cluster (positive if flat is lower)": {"r²SCAN+rVV10": 0.5, "PBEsol": 1.03, "rev-vdW-DF2": 0.66, "HSE06+D3(BJ)": -0.18}, "binding per atom, against lone adatoms": {"r²SCAN+rVV10": 0.33, "PBEsol": 0.33, "rev-vdW-DF2": 0.35, "HSE06+D3(BJ)": 0.26}, "binding of the last atom, against a lone adatom": {"r²SCAN+rVV10": 0.66, "PBEsol": 0.66, "rev-vdW-DF2": 0.7, "HSE06+D3(BJ)": 0.51}, "energy per atom over the bulk metal": {"r²SCAN+rVV10": 2.57, "PBEsol": 2.55, "rev-vdW-DF2": 2.5}, "binding per atom, against free atoms": {"r²SCAN+rVV10": 2.32, "PBEsol": 3.27, "rev-vdW-DF2": 2.67, "HSE06+D3(BJ)": 1.47}}, "agreement_on_the_sign": {"heaped less flat, for the whole cluster (positive if flat is lower)": "the methods disagree", "binding per atom, against lone adatoms": "all 4 methods agree"}, "reacted_over_the_lowest_intact_in_r²SCAN+rVV10_eV": -0.31, "structures_in_r²SCAN+rVV10": {"surface_cell_ang": [[13.22, 0.0], [6.61, 11.44]], "flat": {"shape": "a line", "raised_atoms": 0, "distances_between_neighbours_ang": [2.48], "each_atom's_nearest_in_the_slab_ang": ["Mo 2.18, Mo 2.33, Se 2.34, Se 2.34, Mo 2.34, Se 2.35", "Se 2.30, Se 2.32, Se 2.32, Mo 2.61"], "heights_over_the_clean_slab's_highest_atom_but_H_ang": [-0.78, 0.97], "largest_move_of_a_slab_atom_but_H_ang": 0.42, "bader_charge_e": 0.45, "atoms'_Hirshfeld_moments_muB": [0.3, 1.7], "moment_of_the_cell_muB": 2.0, "highest_filled_and_lowest_empty_level_on_the_mesh_from_the_vacuum_eV": [-4.86, -3.98], "binding_within_the_cluster_lifted_off_and_frozen_eV": 1.78, "binding_of_that_frozen_cluster_to_the_slab_eV": 2.86, "distance_to_its_periodic_image_ang": 11.8, "atoms_from_its_middle_ang": ["Co 0.76 -0.44 -0.87", "Co -0.76 0.44 0.87"], "nearest_slab_atoms_ang": ["Mo -0.97 0.57 -1.72", "Se -2.60 1.50 -0.02", "Se -0.85 -1.77 0.18", "Se 1.10 1.63 0.17", "Mo 0.90 -2.63 -1.67", "Mo 2.73 0.54 -1.67", "Se 2.65 -1.52 0.02", "Se -0.75 -1.45 -3.28", "Se 0.89 1.38 -3.28", "Se 2.51 -1.44 -3.29"]}, "heaped": {"shape": "a line", "raised_atoms": 1, "distances_between_neighbours_ang": [2.18], "each_atom's_nearest_in_the_slab_ang": ["Se 3.80", "Se 2.31, Se 2.31, Se 2.31"], "heights_over_the_clean_slab's_highest_atom_but_H_ang": [3.37, 1.19], "largest_move_of_a_slab_atom_but_H_ang": 0.13, "bader_charge_e": 0.29, "atoms'_Hirshfeld_moments_muB": [2.6, 1.5], "moment_of_the_cell_muB": 4.0, "highest_filled_and_lowest_empty_level_on_the_mesh_from_the_vacuum_eV": [-4.56, -3.74], "binding_within_the_cluster_lifted_off_and_frozen_eV": 2.01, "binding_of_that_frozen_cluster_to_the_slab_eV": 2.14, "distance_to_its_periodic_image_ang": 13.2, "atoms_from_its_middle_ang": ["Co 0.02 -0.07 1.09", "Co -0.02 0.07 -1.09"], "nearest_slab_atoms_ang": ["Se 1.73 1.08 -2.21", "Se -0.02 -1.95 -2.21", "Se -1.77 1.08 -2.21", "Mo -0.02 0.07 -3.84"]}, "reacted": {"shape": "a line", "distances_between_neighbours_ang": [2.52], "each_atom's_nearest_in_the_slab_ang": ["Mo 2.23, Se 2.28, Se 2.29, Se 2.37, Mo 2.38", "Se 2.23, Se 2.29, Se 2.35, Mo 2.38, Mo 2.48"], "heights_over_the_clean_slab's_highest_atom_but_H_ang": [-0.49, -0.17], "slab_bonds_parted": {"Mo–Se": 1}, "largest_move_of_a_slab_atom_but_H_ang": 0.92, "bader_charge_e": 0.24, "atoms'_Hirshfeld_moments_muB": [0.4, 1.4], "moment_of_the_cell_muB": 2.0, "highest_filled_and_lowest_empty_level_on_the_mesh_from_the_vacuum_eV": [-4.91, -4.17], "distance_to_its_periodic_image_ang": 10.7, "atoms_from_its_middle_ang": ["Co -1.25 0.00 -0.16", "Co 1.25 0.00 0.16"], "nearest_slab_atoms_ang": ["Se -0.08 -1.63 0.92", "Mo 0.04 1.37 -1.36", "Se 1.75 2.22 0.41", "Se -1.74 2.15 0.44", "Se 3.39 -0.93 0.45", "Se -3.35 -0.91 0.44", "Mo -1.65 -2.12 -1.16", "Mo 1.67 -2.06 -1.17", "Mo -3.36 1.08 -1.25", "Mo 3.33 1.05 -1.27", "Se 0.00 -0.88 -2.68"]}}, "states_in_HSE06+D3(BJ)": {"flat": {"moment_of_the_cell_muB": 2.0, "highest_filled_and_lowest_empty_level_on_the_mesh_from_the_vacuum_eV": [-5.38, -3.59]}, "heaped": {"moment_of_the_cell_muB": 4.0, "highest_filled_and_lowest_empty_level_on_the_mesh_from_the_vacuum_eV": [-4.6, -3.46]}, "clean slab": {"band_edges_from_the_vacuum_on_a_3x3_mesh_through_Gamma_eV": [-5.72, -3.81]}, "D3's_part_of_heaped_less_flat_which_can_jump_with_coordination_eV": 0.28}, "lone_adatom": {"binding_against_the_free_atom_eV": {"r²SCAN+rVV10": 1.99, "PBEsol": 2.94, "rev-vdW-DF2": 2.33, "HSE06+D3(BJ)": 1.21}, "in_r²SCAN+rVV10": {"each_atom's_nearest_in_the_slab_ang": ["Se 2.20, Se 2.22, Se 2.26"], "heights_over_the_clean_slab's_highest_atom_but_H_ang": [0.99], "largest_move_of_a_slab_atom_but_H_ang": 0.17, "bader_charge_e": 0.39, "atoms'_Hirshfeld_moments_muB": [1.3], "moment_of_the_cell_muB": 1.0, "highest_filled_and_lowest_empty_level_on_the_mesh_from_the_vacuum_eV": [-4.51, -3.89]}}, "free_atom's_unpaired_electrons": {"r²SCAN+rVV10": 3.0, "PBEsol": 3.0, "rev-vdW-DF2": 3.0, "HSE06+D3(BJ)": 3.0}, "bulk_metal_cohesive_energy_eV": {"r²SCAN+rVV10": 4.89, "PBEsol": 5.82, "rev-vdW-DF2": 5.17}, "fcc_Co_over_the_hcp_that_is_the_reference_eV": {"r²SCAN+rVV10": -0.04, "PBEsol": 0.02, "rev-vdW-DF2": 0.02}, "clean_slab_in_r²SCAN+rVV10": {"band_edges_from_the_vacuum_on_a_3x3_mesh_through_Gamma_eV": [-5.58, -4.01]}, "notes_on_the_results": {"doubts": ["An atom of the flat cluster lies 0.8 Å below the slab's highest atom but H, and so in the surface or a hollow of it.", "With 2 Co a reacted structure lies lower in r²SCAN+rVV10, so the intact ones that the energies use are only metastable."]}, "run_times": ["relaxations with a learned potential, and not DFT, 6 runs (49 to 50 atoms): 1 to 6 s each on one shared H100.", "search for a cluster's structures on the learned potential PET-MAD-S v1.6.0, 2 runs (49 to 50 atoms): 77 to 186 s each on 8 vCPUs (Intel Xeon).", "search for a cluster's structures on the learned potential PET-OMat-S v1.0.0, 2 runs (49 to 50 atoms): 55 to 140 s each on 8 vCPUs (Intel Xeon).", "r²SCAN+rVV10 points of a first look at a cluster, in the DFT code, 9 runs (49 to 50 atoms): 150 to 629 s each on 8 vCPUs (AMD EPYC, AMD EPYC 9755, Intel Xeon).", "r²SCAN+rVV10 points of a first look at a cluster (first steps chosen on PET-MAD-S v1.6.0, corrected to them), in the DFT code, 6 runs (49 to 50 atoms): 176 to 626 s each on 8 vCPUs (AMD EPYC, AMD EPYC 9755, Intel Xeon).", "r²SCAN+rVV10 points of a first look at a cluster (first steps chosen on PET-OMat-S v1.0.0, corrected to them), in the DFT code, 7 runs (49 to 50 atoms): 205 to 1,142 s each on 8 vCPUs (AMD EPYC, AMD EPYC 9755, Intel Xeon).", "r²SCAN+rVV10 points that relax a cluster (first steps chosen on PET-MAD-S v1.6.0, corrected to them), in the DFT code, 3 runs (49 to 50 atoms): 545 to 1,085 s each on 8 vCPUs (Intel Xeon).", "r²SCAN+rVV10 points that relax a cluster (first steps chosen on PET-OMat-S v1.0.0, corrected to them), in the DFT code, 2 runs (49 to 50 atoms): 180 to 312 s each on 8 vCPUs (AMD EPYC, Intel Xeon).", "r²SCAN+rVV10 points that relax a cluster, in the DFT code, 2 runs (49 to 50 atoms): 536 to 590 s each on 8 vCPUs (AMD EPYC 9755, Intel Xeon).", "r²SCAN+rVV10 points that relax a cluster, with the search for lower states (first steps chosen on PET-MAD-S v1.6.0, corrected to them), in the DFT code, 2 runs (50 atoms): 422 to 608 s each on 16 vCPUs (AMD EPYC).", "r²SCAN+rVV10 points that relax a cluster, with the search for lower states (first steps chosen on PET-OMat-S v1.0.0, corrected to them), in the DFT code, 2 runs (49 to 50 atoms): 1,164 to 2,614 s each on 16 vCPUs (Intel Xeon).", "PBEsol points that relax a cluster, with the search for lower states (first steps chosen on PET-MAD-S v1.6.0, corrected to them), in the DFT code (50 atoms): 638 s on 16 vCPUs (Intel Xeon Platinum 8488C).", "rev-vdW-DF2 points that relax a cluster, with the search for lower states (first steps chosen on PET-MAD-S v1.6.0, corrected to them), in the DFT code (50 atoms): 1,549 s on 16 vCPUs (Intel Xeon).", "HSE06+D3(BJ) single point of a cluster on its slab, with the search for lower states, in the DFT code, 3 runs (49 to 50 atoms): 1,409 to 14,690 s each on 32 vCPUs (Intel Xeon).", "r²SCAN+rVV10 single points of a cluster lifted off its slab, with the search for lower states, in the DFT code, 2 runs (2 atoms): 419 to 623 s each on 8 vCPUs (AMD EPYC 9755).", "PBEsol points that relax a cluster, with the search for lower states (first steps chosen on PET-OMat-S v1.0.0, corrected to them), in the DFT code, 2 runs (49 to 50 atoms): 472 to 555 s each on 16 vCPUs (AMD EPYC, AMD EPYC 9755).", "rev-vdW-DF2 points that relax a cluster, with the search for lower states (first steps chosen on PET-OMat-S v1.0.0, corrected to them), in the DFT code, 2 runs (49 to 50 atoms): 526 to 1,276 s each on 16 vCPUs (AMD EPYC 9755, Intel Xeon 6975P-C).", "r²SCAN+rVV10 scan of a sheet's lattice constant in the DFT code (3 atoms): 17 s on 8 vCPUs (AMD EPYC).", "r²SCAN+rVV10 relaxation of a clean slab (48 atoms): 261 s on 16 vCPUs (AMD EPYC).", "test of whether clusters break a slab's bonds, on the learned potential PET-MAD-S v1.6.0 (52 atoms): 112 s on 4 vCPUs (AMD EPYC).", "test of whether clusters break a slab's bonds, on the learned potential PET-OMat-S v1.0.0 (52 atoms): 90 s on 4 vCPUs (AMD EPYC).", "drawing of a cluster's random starts, 14 runs (49 to 54 atoms): 1 to 3 s each on 4 vCPUs (AMD EPYC, Intel Xeon).", "PBEsol scan of a sheet's lattice constant in the DFT code (3 atoms): 14 s on 8 vCPUs (AMD EPYC).", "PBEsol relaxation of a clean slab, 2 runs (48 atoms): 10 to 59 s each on 16 vCPUs (AMD EPYC).", "rev-vdW-DF2 scan of a sheet's lattice constant in the DFT code (3 atoms): 22 s on 8 vCPUs (AMD EPYC).", "rev-vdW-DF2 relaxation of a clean slab, 2 runs (48 atoms): 15 to 73 s each on 16 vCPUs (AMD EPYC).", "r²SCAN+rVV10 single point of a clean slab, with the search for lower states, in the DFT code (48 atoms): 848 s on 16 vCPUs (Intel Xeon).", "r²SCAN+rVV10 states of a free atom in the DFT code (1 atoms): 152 s on 8 vCPUs (AMD EPYC).", "r²SCAN+rVV10 relaxation of a bulk metal in the DFT code, 2 runs (1 to 2 atoms): 13 to 14 s each on 8 vCPUs (AMD EPYC).", "r²SCAN+rVV10 single point of a clean slab, for its band edges, in the DFT code (48 atoms): 8 s on one H100.", "PBEsol single point of a clean slab, with the search for lower states, in the DFT code (48 atoms): 48 s on 16 vCPUs (AMD EPYC).", "PBEsol states of a free atom in the DFT code (1 atoms): 26 s on 8 vCPUs (AMD EPYC).", "PBEsol relaxation of a bulk metal in the DFT code, 2 runs (1 to 2 atoms): 9 to 10 s each on 8 vCPUs (AMD EPYC).", "rev-vdW-DF2 single point of a clean slab, with the search for lower states, in the DFT code (48 atoms): 58 s on 16 vCPUs (AMD EPYC).", "rev-vdW-DF2 states of a free atom in the DFT code (1 atoms): 109 s on 8 vCPUs (AMD EPYC).", "rev-vdW-DF2 relaxation of a bulk metal in the DFT code, 2 runs (1 to 2 atoms): 8 to 12 s each on 8 vCPUs (AMD EPYC).", "HSE06+D3(BJ) single point of a clean slab, with the search for lower states, in the DFT code (48 atoms): 37 s on one H200.", "HSE06+D3(BJ) states of a free atom in the DFT code (1 atoms): 49 s on 8 vCPUs (AMD EPYC).", "HSE06+D3(BJ) single point of a clean slab, for its band edges, in the DFT code (48 atoms): 8 s on one H200."]}